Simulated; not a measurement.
{"material": "Fd-3m HfMo₂(100) on I4/mmm Na₃PaF₈(001)", "family": "metals on semiconductors and insulators", "design": {"substrate": "Na3PaF8", "film": "HfMo2", "fit": 1}, "method": "One abrupt interface between two stoichiometric slabs in vacuum, at 0 K, with the film strained to the substrate. Indices are on the axes of each space group's standard setting. Each crystal was relaxed beforehand in r²SCAN+rVV10 in VASP. The learned potential PET-MAD ranked its faces and endings, and with D3 chose the arrangement, and but for magnetic metals and some other magnets set the film's thinning and inner displacements and each slab's far face, which DFT holds as they are. r²SCAN+rVV10 in our DFT code (PAW, 480 eV, dipole correction) relaxed up to 6 Å on each side of the interface, and the same atoms of each slab alone, for up to three pairs of endings. The values are those of the pair with the highest work of separation less the cost of its two cuts, which is the potential's less what the bare slabs gain in DFT. Band edges are those of the unstrained bulk crystals in HSE06, plus any spin–orbit shift from r²SCAN in VASP, lined up by the atoms' potentials in each slab's middle, and followed to the interface along any field there.", "check_against_measurements": {"summary": "The barriers were compared with published measurements on 249 pairs, whatever face was measured and with a pair's two barriers related by its measured gap, and were 0.45 eV off for electrons and 0.53 for holes (root mean square), with the largest misses on wide gaps. Their differences between two substrates under one metal beat predicting none, though for electrons only narrowly without the gaps of over 5 eV, but those between two metals on one substrate didn't: they were 0.44 eV off against 0.38, though 70% of those measured at 0.2 eV or more had the right sign. The works were compared with those of 62 pairs, mostly from liquid drops on ceramics or glass and then raised by 28% (the median by which the solid metals' calculated surface energies exceed their liquids' measured surface tensions), and were 0.76 J/m² too high on average, most of all on nitrides, SiC and diamond, and their differences were worse than predicting none (1.04 against 0.54 J/m²). The dipole is unchecked. Where two metals' barriers were calculated to differ by 0.65 eV or more, the measured difference was typically a third of that, so a ranking of metals is the calculation's, and may not hold in real contacts. The 25 electron barriers that were calculated at 0.6 eV or less, with 1.5 eV or more for holes, were 0.5 eV too low on average. About a fifth of the library was added after this comparison: most of its magnets, ordered alloys and semimetals, every crystal of over 24 atoms, and those with Pr, Nd or a noble gas. Eleven electron barriers with those metals, seven of them Cr's, were then 0.77 eV off, or 0.43 without Cr on BN, which was 2.2 eV too low. Three more were stopped unfinished.", "properties": {"electron barrier": {"bar": "missed, with an error in a change of substrate of 0.63 eV, against a bar of 0.40 and 1.31 for predicting no change", "least_change_taken_as_resolved": "0.65 eV"}, "hole barrier": {"bar": "missed, with an error in a change of substrate of 0.80 eV, against a bar of 0.40 and 1.71 for predicting no change", "least_change_taken_as_resolved": "0.8 eV"}}, "failed": {"a barrier's change between two metals on one substrate": "an error of 0.44 eV, against a bar of 0.40 and 0.38 for predicting no change", "work of separation": "an error in a change of 1.04 J/m², against a bar of 0.45 and 0.54 for predicting no change"}}, "known_limit": "Against measurements of liquid metals on crystals with a gap, this method's works of separation did worse than predicting no change. They are those of ideal, clean faces, and can be many times the measured ones, above all on diamond, SiC and nitrides.", "warnings": ["Nothing tests how far the two crystals would react in time, or whether this interface could be grown. Other faces, endings or oxygen contents can give very different values."], "caution": "Some of these results are doubtful; see the notes after them.", "substrate": {"formula": "Na3PaF8", "space_group": "I4/mmm", "lattice_lengths_A": [5.366, 5.366, 10.707], "face": "(001)", "cells_in_the_ending": 1, "outer_planes_before_relaxing": "Na, F₄ at 1.4 Å, NaPa at 2.7 Å (the cut goes through a plane of Na₂, and leaves it partly filled, with Na)", "on_the_relaxed_bare_face": "each element's outermost atom lies at a depth of 0.0 Å for Na, 1.0 Å for F and 2.3 Å for Pa", "hse06_gap_eV": 6.31, "r2scan_rvv10_gap_without_spin_orbit_coupling_eV": 4.95, "spin_orbit_coupling_included": true, "bare_ionisation_energy_eV": 7.4, "bare_electron_affinity_eV": 1.09}, "film": {"formula": "HfMo2", "space_group": "Fd-3m", "lattice_lengths_A": [7.535, 7.535, 7.535], "face": "(100)", "cells_in_the_ending": 1, "outer_planes_before_relaxing": "Mo₂, Hf at 0.9 Å, Mo₂ at 1.9 Å, Hf at 2.8 Å", "on_the_relaxed_bare_face": "each element's outermost atom lies at a depth of 0.0 Å for Mo and 0.9 Å for Hf", "note": "The lattice lengths are the unstrained crystal's, and the bare levels the strained film's.", "bare_work_function_eV": 3.74}, "fit": "1 cell of HfMo₂(100) on 1 of Na₃PaF₈(001), with [01-1] along [100], in 28.8 Å² and 69 atoms; the film is strained by +0.7% and +0.7% in the plane and −0.7% along its normal", "values": {"electron_barrier_eV": 0.2, "hole_barrier_eV": 6.11, "work_of_separation_J_per_m2": 1.29, "shortest_distance_across_A": 2.31, "interface_dipole_eV": 2.44}, "standard_errors": {"electron_barrier_eV": 0.2, "hole_barrier_eV": 0.2, "interface_dipole_eV": 0.2}, "definitions": {"electron_barrier_eV": "The substrate's conduction edge less the Fermi level.", "hole_barrier_eV": "The Fermi level less the substrate's valence edge.", "work_of_separation_J_per_m2": "The energy to part the interface into two relaxed slabs, with the film still strained.", "shortest_distance_across_A": "The shortest distance between an atom of the substrate and one of the film.", "interface_dipole_eV": "How far joining raises the film's levels against the substrate's, from where a common vacuum level puts them.", "standard_errors": "Rough allowances for tied endings, a field in a slab, charge in r²SCAN's bands or a semimetal's gap on the k-mesh. They aren't statistical, and leave out the method's own error."}, "search": ["the learned potential PET-MAD, with D3's dispersion, relaxed 48 placings of 3 pairs of endings, and has a work of separation of 1.63 J/m² for this one", "Na₃PaF₈ ends, before relaxing and in one cell of its face, in Na, F₄ at 1.4 Å, NaPa at 2.7 Å (the cut goes through a plane of Na₂, and leaves it partly filled, with Na)", "HfMo₂ ends, before relaxing and in one cell of its face, in Mo₂, Hf at 0.9 Å, Mo₂ at 1.9 Å, Hf at 2.8 Å"], "other_endings": ["in the same DFT with HfMo₂ ending in Hf, Mo₂ at 0.9 Å, Hf at 1.9 Å, Mo₂ at 2.8 Å, which ranks 0.21 J/m² behind: electron barrier 0.21 eV, hole barrier 6.10 eV, dipole +2.38 eV and work of separation 1.09 J/m², with a bare work function of 3.68 eV for HfMo₂ and Hf–F nearest across (its joined cell's furthest atom, of F, moved 0.85 Å; less sure, for charge in r²SCAN's own bands)", "in the same DFT with HfMo₂ ending in Mo, Hf at 0.9 Å, Mo₂ at 1.9 Å, Hf at 2.8 Å (the cut goes through a plane of Mo₂, and leaves it partly filled, with Mo), which ranks 0.36 J/m² behind: electron barrier 0.25 eV, hole barrier 6.05 eV, dipole +2.21 eV and work of separation 1.21 J/m², with a bare work function of 3.56 eV for HfMo₂ and Hf–F nearest across (its joined cell's furthest atom, of F, moved 1.38 Å; less sure, for charge in r²SCAN's own bands and a rearranged joined cell)"], "bonding": "shortest distance across 2.31 Å (Mo–F, the film's atom first); contacts within 1.17 times their covalent radii and 0.7 Å of both atoms' shortest: Mo–F 13.9 per nm² at 2.31–2.37 Å, Mo–Na 6.9 per nm² at 3.13–3.14 Å, Hf–Na 6.9 per nm² at 3.40 Å", "structure": {"cell_A": [[5.366, 0.0, 0.0], [0.0, 5.366, 0.0], [0.0, 0.0, 48.0]], "symbols": "Na F F F F Na Pa F F F F Na Na F F F F Na Pa F F F F Na Na F F F F Na Pa F F F F Na Na F F F F Na Pa F F F F Na Hf Mo Mo Hf Mo Mo Hf Mo Mo Hf Mo Mo Hf Mo Mo Hf Mo Mo Hf Mo Mo", "substrate_atoms": 48, "positions_from_the_learned_potential_A": [[5.36, 2.68, 7.16], [4.08, 4.09, 8.17], [1.28, 4.08, 8.17], [1.28, 1.29, 8.17], [4.08, 1.29, 8.17], [2.68, 2.68, 9.5], [5.36, 0.0, 9.46], [1.29, 1.27, 10.75], [4.09, 1.29, 10.75], [4.08, 4.09, 10.75], [1.27, 4.08, 10.75], [2.68, 5.36, 12.18], [0.0, 2.68, 12.19], [1.41, 1.41, 13.6], [3.96, 1.41, 13.6], [3.96, 3.96, 13.6], [1.41, 3.96, 13.6], [0.0, 0.0, 14.87], [2.68, 2.68, 14.87], [3.96, 3.96, 16.15], [1.41, 3.96, 16.15], [1.41, 1.41, 16.15], [3.96, 1.41, 16.15], [0.0, 2.68, 17.55], [2.68, 0.0, 17.55], [4.09, 4.09, 18.96], [1.27, 4.09, 18.96], [1.27, 1.27, 18.96], [4.09, 1.27, 18.96], [2.68, 2.68, 20.23], [0.0, 0.0, 20.23], [1.27, 1.27, 21.5], [4.09, 1.27, 21.5], [4.09, 4.09, 21.5], [1.27, 4.09, 21.5], [2.68, 5.36, 22.77], [0.01, 2.68, 22.76], [1.19, 1.59, 24.39], [3.77, 1.15, 24.45], [4.16, 3.76, 24.38], [1.57, 4.19, 24.44], [0.0, 5.36, 25.68], [2.68, 2.68, 25.56], [3.99, 3.94, 26.99], [1.36, 3.9, 27.04], [1.38, 1.42, 26.99], [4.01, 1.46, 27.03], [2.69, 5.37, 27.96], [2.69, 2.71, 40.84], [1.27, 0.0, 40.1], [4.12, 0.01, 40.1], [0.01, 2.69, 39.19], [2.7, 1.35, 38.29], [2.7, 4.03, 38.28], [0.01, 0.0, 37.37], [4.04, 2.68, 36.44], [1.35, 2.68, 36.44], [2.69, 0.0, 35.51], [0.01, 4.02, 34.57], [0.01, 1.34, 34.57], [2.69, 2.69, 33.64], [1.36, 0.0, 32.73], [4.03, 5.37, 32.73], [0.01, 2.69, 31.8], [2.7, 1.36, 30.82], [2.69, 4.01, 30.82], [0.02, 0.0, 30.1], [4.26, 2.68, 29.01], [1.12, 2.7, 29.01]], "relaxed_positions_A": [[5.36, 2.68, 7.16], [4.08, 4.09, 8.17], [1.28, 4.08, 8.17], [1.28, 1.29, 8.17], [4.08, 1.29, 8.17], [2.68, 2.68, 9.5], [5.36, 0.0, 9.46], [1.29, 1.27, 10.75], [4.09, 1.29, 10.75], [4.08, 4.09, 10.75], [1.27, 4.08, 10.75], [2.68, 5.36, 12.18], [0.0, 2.68, 12.19], [1.41, 1.41, 13.6], [3.96, 1.41, 13.6], [3.96, 3.96, 13.6], [1.41, 3.96, 13.6], [0.0, 0.0, 14.87], [2.68, 2.68, 14.87], [3.96, 3.96, 16.15], [1.41, 3.96, 16.15], [1.41, 1.41, 16.15], [3.96, 1.41, 16.15], [0.0, 2.68, 17.55], [2.68, 0.0, 17.55], [4.09, 4.09, 18.96], [1.27, 4.09, 18.96], [1.27, 1.27, 18.96], [4.09, 1.27, 18.96], [2.68, 2.68, 20.23], [0.0, 0.0, 20.23], [1.27, 1.27, 21.5], [4.09, 1.27, 21.5], [4.09, 4.09, 21.5], [1.27, 4.09, 21.5], [2.68, 5.36, 22.85], [0.0, 2.68, 22.84], [1.26, 1.52, 24.36], [3.85, 1.22, 24.4], [4.11, 3.84, 24.36], [1.52, 4.13, 24.4], [0.0, 5.36, 25.66], [2.69, 2.68, 25.55], [3.98, 3.93, 26.99], [1.38, 3.89, 27.02], [1.39, 1.44, 26.99], [4.0, 1.47, 27.02], [2.69, 5.37, 28.0], [2.69, 2.71, 40.85], [1.27, 0.0, 40.11], [4.12, 0.01, 40.11], [0.01, 2.69, 39.2], [2.69, 1.35, 38.3], [2.69, 4.03, 38.29], [0.01, 0.0, 37.38], [4.04, 2.68, 36.45], [1.35, 2.68, 36.45], [2.69, 0.0, 35.52], [0.01, 4.03, 34.59], [0.01, 1.34, 34.59], [2.69, 2.68, 33.65], [1.35, 0.0, 32.74], [4.03, 5.37, 32.74], [0.01, 2.68, 31.82], [2.69, 1.36, 30.82], [2.69, 4.01, 30.82], [0.01, 0.0, 30.09], [4.26, 2.68, 28.98], [1.12, 2.7, 28.99]], "largest_force_eV_per_A": 0.026}, "notes_on_the_results": {"warnings": ["Na₃PaF₈'s bare levels, and so the dipole, are those of its partly filled plane, and may be far from a real surface's. So may the line-up, where the crystals hardly bond.", "The Fermi level has reached r²SCAN's own conduction band, whose carriers hold it back, so the barriers are less sure. The edges are read just behind the relaxed atoms."]}, "run_times": ["structure search with the learned potential PET-MAD and D3 (69 atoms): 213 s on 16 vCPUs (AMD EPYC).", "r²SCAN+rVV10 potentials and edges of a bulk crystal in our DFT code (12 atoms): 8 s on 16 vCPUs (Intel Xeon).", "HSE06 band edges of a bulk crystal in our DFT code (12 atoms): 41 s on 16 vCPUs (AMD EPYC).", "r²SCAN+rVV10 relaxation of a slab in our DFT code, 5 runs (48 to 69 atoms): 201 to 5,395 s each on 16 vCPUs (Intel Xeon).", "r²SCAN+rVV10 single point of a slab in our DFT code, 4 runs (48 to 69 atoms): 151 to 4,728 s each on 16 vCPUs (Intel Xeon).", "r²SCAN+rVV10 relaxation of a slab in our DFT code, 3 runs (21 atoms): 64 to 126 s each on 16 vCPUs (Intel Xeon).", "r²SCAN+rVV10 single point of a slab in our DFT code, 3 runs (21 atoms): 31 to 33 s each on 16 vCPUs (Intel Xeon)."]}